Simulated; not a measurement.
{"property": "segregation of a dopant, solute or vacancy to a planar fault", "host": "W", "host_structure": "bcc", "fault": "coherent twin boundary on (1 1 2)", "guest": "a vacancy of W", "series": ["Guests on sites of W at the coherent twin boundary on (1 1 2) in bcc W"], "definition": "A segregation energy is that of the cell with the guest at a site, less that with it at the reference, 9.1 Å from the fault's middle. A negative one means that the fault binds the guest. The crystal is mirrored across the boundary.", "method": "r²SCAN, with plane waves and PAW, in a fixed periodic cell of 168 sites, in which the faults lie 18 Å apart and the guest 9.0 Å from its images. The learned potential PET-MAD, which knows no charge, relaxed 15 starts, with the guest or its neighbours pushed off each site. r²SCAN relaxed every atom, from each ideal site, keeping each start's symmetry, with each grain's centre held sideways, and also the joint centre of the two twin planes. The plane waves faded out smoothly about a cutoff of 330 eV, with Gaussian smearing of 0.2 eV, and energies are taken to zero width. It was relaxed on 4×4×1 k-points, and its energy is on 7×7×2. The DFT code's search for lower electronic states ran on each final structure, on the coarser mesh, and included magnetic ones. PBEsol and RPBE repeated the main sites as single points on r²SCAN's structures, at 330 and 330 eV. The structures were scaled by 0.995 for PBEsol and 1.009 for RPBE, which brings the pure host to that functional's own volume. There is no spin–orbit coupling, and no vibration or temperature. Neighbours are listed out to 3.35 Å, or to 1.22 times the nearest one's distance if that is more.", "known_errors": "These segregation energies haven't been checked against measurements. Wider or longer cells, or denser k-meshes, moved the energies of ten substitutional solutes in nonmagnetic elemental metals by 0.005 eV (5%) on average, and at most by 0.02. Larger cells weren't tried in compounds. A search with three times the starts and no symmetry changed one of 13 cases drawn at random, none of them an interstitial, by over 0.01 eV. That was Ni in TiN, by 0.06, which can leave its site in several directions. A metal's expansion is an estimate, corrected by the finer mesh's stress and a guessed stiffness, and can differ by 0.05 Å from its relaxed structure's.", "doubts": ["Some of these results are doubtful; see the notes after them."], "segregation_energy_on_the_site_nearest_the_fault's_middle_eV": {"r2SCAN": 0.242, "PBEsol": 0.308, "RPBE": 0.289}, "agreement": "The methods agree on the sign. They span 0.066, or 24% of their mean size.", "lowest_site_near_the_fault": {"height_ang": -1.37, "segregation_energy_eV": {"r2SCAN": -0.573, "PBEsol": -0.436, "RPBE": -0.457}}, "sites": [{"height_ang": 0.0, "segregation_energy_eV": {"r2SCAN": 0.242, "PBEsol": 0.308, "RPBE": 0.289}, "r2SCAN": {"without_the_guest": {"neighbours_ang": "2 W at 2.744, 6 W at 2.787, 4 W at 3.190, 2 W at 3.215", "bader_charge_e": 0.02}, "neighbours_ang": "1 W at 2.639, 1 W at 2.698, 2 W at 2.746, 4 W at 2.753, 4 W at 3.170, 2 W at 3.194", "segregation_on_the_coarser_mesh_eV": 0.231}}, {"height_ang": -1.37, "segregation_energy_eV": {"r2SCAN": -0.573, "PBEsol": -0.436, "RPBE": -0.457}, "r2SCAN": {"without_the_guest": {"neighbours_ang": "1 W at 2.721, 2 W at 2.729, 3 W at 2.743, 2 W at 2.788, 1 W at 3.154, 2 W at 3.161, 2 W at 3.190", "bader_charge_e": -0.02}, "neighbours_ang": "1 W at 2.601, 1 W at 2.681, 2 W at 2.689, 2 W at 2.706, 2 W at 2.780, 1 W at 3.101, 2 W at 3.136, 2 W at 3.186", "segregation_on_the_coarser_mesh_eV": -0.597}}, {"height_ang": -2.63, "segregation_energy_eV": {"r2SCAN": -0.001}, "r2SCAN": {"without_the_guest": {"neighbours_ang": "2 W at 2.729, 3 W at 2.743, 2 W at 2.752, 1 W at 2.785, 4 W at 3.163, 1 W at 3.172, 1 W at 3.215", "bader_charge_e": 0.0}, "neighbours_ang": "2 W at 2.675, 1 W at 2.703, 2 W at 2.725, 3 W at 2.737, 4 W at 3.139, 1 W at 3.146, 1 W at 3.202", "segregation_on_the_coarser_mesh_eV": -0.016}}, {"height_ang": -7.81, "segregation_energy_eV": {"r2SCAN": 0.029}, "r2SCAN": {"without_the_guest": {"neighbours_ang": "7 W at 2.745, 1 W at 2.749, 6 W at 3.170", "bader_charge_e": 0.0}, "neighbours_ang": "3 W at 2.713, 5 W at 2.723, 2 W at 3.133, 2 W at 3.140, 2 W at 3.146", "segregation_on_the_coarser_mesh_eV": 0.035}}, {"height_ang": -9.11, "role": "the reference", "stands_at_eV": 0.0, "r2SCAN": {"without_the_guest": {"neighbours_ang": "8 W at 2.745, 6 W at 3.169", "bader_charge_e": 0.0}, "neighbours_ang": "2 W at 2.711, 2 W at 2.719, 4 W at 2.725, 2 W at 3.132, 4 W at 3.142"}}], "relaxation_volume_at_the_reference_from_the_cell's_pressure_r2SCAN_ang3": -5.6, "clean_fault_r2SCAN": {"energy_mJ_per_m2": 827, "expansion_along_the_normal_ang": 0.09, "volume_for_each_site_ang3": 16.0}, "perfect_crystal_r2SCAN": {"space_group": "Im-3m (229)", "unstrained_cell_to_which_the_indices_refer": {"a_ang": 3.169, "b_ang": 3.169, "c_ang": 3.169, "alpha": 90.0, "beta": 90.0, "gamma": 90.0}, "bulk_modulus_at_fixed_shape_and_sites_GPa": 319}, "structures_r2SCAN": {"about": "The atoms are those nearest the guest, in Å from it, with z along the fault's normal.", "cell_ang": [[0.0, -8.963, 0.0], [8.233, 4.482, 0.0], [0.0, 0.0, 36.425]], "at_a_height_of_0.0_ang": ["W 2.639 0.000 0.000", "W -2.698 0.000 0.000", "W -0.889 0.000 -2.598", "W -0.889 0.000 2.598", "W 0.927 -2.216 -1.344", "W 0.927 -2.216 1.344", "W 0.927 2.216 -1.344", "W 0.927 2.216 1.344", "W -1.800 2.232 -1.350", "W -1.800 2.232 1.350", "W -1.800 -2.232 -1.350", "W -1.800 -2.232 1.350", "W 1.826 0.000 -2.620", "W 1.826 0.000 2.620", "W -0.013 -4.482 0.000", "W -3.646 0.000 -2.621", "W -3.646 0.000 2.621", "W 3.673 -2.239 -1.368", "W 3.673 -2.239 1.368", "W 3.673 2.239 -1.368", "W 3.673 2.239 1.368", "W 0.024 -2.240 -3.923", "W 0.024 -2.240 3.923", "W 0.024 2.240 -3.923", "W 0.024 2.240 3.923"], "at_the_reference": ["W -0.904 0.000 -2.555", "W 0.904 0.000 2.555", "W 2.719 0.000 -0.001", "W -2.719 0.000 0.001", "W -0.907 2.232 1.275", "W 0.907 2.232 -1.275", "W -0.907 -2.232 1.275", "W 0.907 -2.232 -1.275", "W -1.809 0.000 2.557", "W 1.809 0.000 -2.557", "W -1.817 2.222 -1.279", "W 1.817 2.222 1.279", "W -1.817 -2.222 -1.279", "W 1.817 -2.222 1.279", "W 0.004 2.239 3.866", "W -0.004 2.239 -3.866", "W 0.004 -2.239 3.866", "W -0.004 -2.239 -3.866", "W -3.648 -2.237 1.291", "W 3.648 2.237 -1.291", "W -3.648 2.237 1.291", "W 3.648 -2.237 -1.291", "W 3.661 0.000 2.571", "W -3.661 0.000 -2.571", "W 0.000 -4.482 0.000"]}, "notes_on_the_results": {"doubts": ["The two farthest sites differ by 0.029 eV, or 5% of the largest energy near the fault, so the reference is that uncertain."]}, "run_times": ["r²SCAN relaxation of the perfect crystal, in the DFT code (1 atoms): 11 s on 8 vCPUs (AMD EPYC).", "a search of a boundary's structures on the learned potential PET-MAD (28 atoms): 39 s on 16 vCPUs (Intel Xeon).", "r²SCAN relaxation of a fault, with single points of it and of the perfect crystal, in the DFT code (28 atoms): 978 s on 16 vCPUs (AMD EPYC).", "a search of a guest's sites and forms on the learned potential PET-MAD (168 atoms): 35 s on 16 vCPUs (Intel Xeon).", "r²SCAN runs of the wide cell without a guest, in the DFT code, 2 runs (168 atoms): 214 to 742 s each on 16 vCPUs (AMD EPYC, AMD EPYC 9755).", "r²SCAN relaxation and single point of a guest at one site, in the DFT code, 5 runs (167 atoms): 1,186 to 4,136 s each on 32 vCPUs (AMD EPYC, Intel Xeon).", "PBEsol search for the perfect crystal's volume, in the DFT code (1 atoms): 5 s on 8 vCPUs (AMD EPYC).", "PBEsol single points on r²SCAN's structures, in the DFT code, 3 runs (167 atoms): 1,128 to 1,530 s each on 16 vCPUs (Intel Xeon 6975P-C).", "RPBE search for the perfect crystal's volume, in the DFT code (1 atoms): 5 s on 8 vCPUs (AMD EPYC).", "RPBE single points on r²SCAN's structures, in the DFT code, 3 runs (167 atoms): 1,316 to 2,557 s each on 16 vCPUs (AMD EPYC 9755, Intel Xeon 6975P-C, Intel Xeon Platinum 8488C)."]}